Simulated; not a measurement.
{"reaction": "WH2Cp2 + CH3OH → WH2(CH3O)Cp + CpH", "what": "Protolysis in the gas: the CH3O of CH3OH takes the place of Cp on W, and that leaves with its H.", "abbreviations": {"CpH": "cyclopentadiene, C5H6", "Cp": "cyclopentadienyl, C5H5"}, "about": "One reaction of two uncharged molecules in the gas. The first is a precursor for atomic layer or chemical vapour deposition, a fragment of one or the product of its earlier exchanges, and the other a co-reactant, etchant, by-product or radical that it may meet. Such reactions run where doses overlap, and are only analogues of those on a surface. The reaction was listed by rule, so the same pair may react faster in another way, and its molecules may never have been made. Each is taken as a monomer, though some, such as BH3 and many of Al's, dimerise. Formulas show which atoms are joined, and no multiple bonds.", "method": {"program": "PySCF 2.15.1, in Gaussian basis sets with density fitting. Elements beyond Kr have scalar-relativistic core potentials, and lighter ones no relativity.", "search": "The learned potential OrbMol-v2 searched each molecule's shapes, conformers and spins. It sought the path from random guesses with the bonds half made, and by drawing the free molecules together, and followed each saddle down on both sides. Isomers of one complex are taken to interconvert freely.", "structures": "The lowest few forms of each molecule and the lowest path's saddles were relaxed in ωB97X-D3(BJ), in def2-TZVP with def2-SVP on C and H. So were that path's intermediates, and the reactants' complex and the deepest one where the potential binds them by over 34 kJ/mol, in one whole spin. That functional also gave the harmonic vibrations (by finite differences), the dipoles, the Mayer bond orders and the Hirshfeld charges, whose free atoms are spherical, spin-restricted Hartree–Fock ones.", "energies": "Single points on those structures in def2-TZVPD, with no counterpoise correction. ωB97M-V is the main method, and each molecule has the spin that is lowest in it. Open shells are unrestricted, and so is a singlet saddle, pair's complex or molecule with a partly filled d shell, where ωB97X-D3(BJ) finds that lower. Those states were tested for stability only in that functional, from which the others start. The d⁰ molecules of Cr, Ru and Os were tested too, unless a doubt says otherwise, but are taken as open shells only where all four functionals prefer that by 8 kJ/mol or more, since exact exchange favours it. Other singlet molecules are restricted and untested. r²SCAN has no exact exchange, and usually puts barriers too low. Spin–orbit coupling is left out, but for the levels of free O, OH and halogen atoms, which are from separate first-order PBE0 runs in our DFT code.", "thermal_terms": "Ideal gases at 1 bar, of rigid rotors with unscaled harmonic vibrations, each in one conformer. The entropy of modes under about 100 cm⁻¹ is damped by Grimme's formula. All the methods share these terms.", "rates": "Transition-state theory from the free reactants over each saddle, with Eckart's tunnelling. That is in series with their meeting, as hard spheres 5 Å across, and with the products' parting, by detailed balance with such a meeting (or for a single product, with its falling apart at kT/h). They're forward rates, in the limit of high pressure, with any complex in a steady state. An error of 10 kJ/mol changes one eightfold at 300 °C. The shared entropies' error can be tenfold too, and isn't in the spread."}, "known_errors": ["Against measurements on small molecules, ωB97M-V missed three of our five marks. Its reaction enthalpies are off by 7 kJ/mol on average (8%) in 27 cases with no transition metal, which passed, and by 20 (24%) in 14 with one, which missed. Its 16 rates of abstraction are off threefold on average, which passed. Its 12 other rates are off twentyfold, and their changes between like cases by 106%, which missed. The worst are its only two of transition metals: Ti(NMe2)4 with NH3 is ten million times too slow, for no known reason, and Fe(CO)4 with H2, which changes spin, 20,000 times too fast. Its 20 activation energies are off by 7 kJ/mol (42%), which missed. In that order CCSD(T), which lacks that Ti case, is off by 6%, 16%, elevenfold, eightfold and 21%. Four more cases have no calculated rate. Nearly all the rates are of silanes and germanes, and none is of Mo, W, Ru, Rh or Ir, nor of an exchange between centres, a silylation, an addition to an oxo or a transfer of O.", "In 47 random cases with a rate, most of them small, a separate search from other random starts gave one over ten times higher in 1 (2%), by 300,000 times, and over ten times lower in 2.", "DFT refines only the potential's lowest saddle for a stage, unless that fails. "], "molecules": {"WH2Cp2": {"spin": "singlet", "reacting_bonds": ["W–C 2.22 Å, order 0.55; summed over that group's 5 donor atoms, 2.46"], "charges_e": ["W +0.17"], "dipole_D": 1.55, "symmetry_number": 2}, "CH3OH": {"spin": "singlet", "reacting_bonds": ["H–O 0.96 Å, order 0.98"], "dipole_D": 1.78, "symmetry_number": 1}, "WH2(CH3O)Cp": {"spin": "singlet", "reacting_bonds": ["W–O 1.83 Å, order 1.17"], "charges_e": ["W +0.31"], "dipole_D": 1.96, "symmetry_number": 1}, "CpH": {"spin": "singlet", "reacting_bonds": ["H–C 1.11 Å, order 0.92"], "dipole_D": 0.49, "symmetry_number": 2}}, "reaction_enthalpy_at_298_K_kJ_mol": {"ωB97M-V": 125.2, "PW6B95-D3(BJ)": 133.5, "PBE0-D3(BJ)": 133.3, "r²SCAN-D4": 113.6, "range": "19.9 kJ/mol, 16% of their mean size", "signs": "agree"}, "of_which_zero_point_kJ_mol": -7.1, "reaction_entropy_at_298_K_J_mol_K": 39.6, "ωB97M-V_reaction_free_energy_at_1_bar_kJ_mol": {"100 °C": 110.9, "200 °C": 107.6, "300 °C": 104.5, "400 °C": 101.5}, "paths": [{"whole_spin": "singlet", "tries": 160, "path": "The lowest found. A lower one may exist.", "stages": [{"saddle_between": "the reactants' complex and the products' complex, by descents on the potential, whose saddle is like this one", "imaginary_mode_cm-1": "1313i", "enthalpy_over_the_free_reactants_at_298_K_kJ_mol": {"ωB97M-V": 150.4, "PW6B95-D3(BJ)": 151.9, "PBE0-D3(BJ)": 135.9, "r²SCAN-D4": 113.1, "range": "38.8 kJ/mol, 28% of their mean size", "signs": "agree"}, "of_which_zero_point_kJ_mol": -6.4, "entropy_at_298_K_J_mol_K": -170.0, "parting": ["W–C 2.14 Å, order 0.70; summed over that group's 5 donor atoms, 2.17", "H–O 1.24 Å, order 0.39"], "forming": ["W–O 2.10 Å, order 0.58", "H–C 1.35 Å, order 0.53"], "charge_on_the_first_reactants_atoms_e": 0.03, "structure_Å": "W 0.00 0.00 0.00; C 0.59 1.19 -2.76; H 0.74 2.19 -3.18; C -0.63 0.72 -2.26; H -1.57 1.28 -2.31; C -0.53 -0.71 -1.95; H -1.34 -1.43 -2.10; C 0.90 -0.92 -1.90; H 1.35 -1.92 -1.85; C 1.62 0.23 -2.55; H 2.49 0.13 -3.21; C 0.95 -0.75 1.97; H 1.86 -0.29 2.34; C -0.38 -0.35 2.28; H -0.66 0.46 2.94; C -1.28 -1.19 1.55; H -2.36 -1.15 1.59; C -0.51 -2.09 0.77; H -0.90 -2.87 0.11; C 0.88 -1.82 1.03; H 1.73 -2.35 0.60; H -0.40 1.56 0.63; H -1.67 0.25 -0.10; C 2.11 2.32 0.19; H 1.82 2.47 1.25; H 3.18 2.53 0.08; H 1.53 3.04 -0.42; O 1.85 0.99 -0.20; H 2.06 0.81 -1.41"}], "lowest_complexes_found": [{"what": "the reactants' complex", "enthalpy_over_the_free_reactants_at_298_K_kJ_mol": {"ωB97M-V": -30.0, "PW6B95-D3(BJ)": -27.6, "PBE0-D3(BJ)": -30.4, "r²SCAN-D4": -29.5, "range": "2.8 kJ/mol, 10% of their mean size", "signs": "agree"}, "entropy_at_298_K_J_mol_K": -131.3, "parting": ["W–C 2.23 Å, order 0.55; summed over that group's 5 donor atoms, 2.52", "H–O 0.98 Å, order 0.93"], "forming": ["W–O 3.69 Å, order 0.00", "H–C 2.64 Å, order 0.00"], "charge_on_the_first_reactants_atoms_e": 0.08}]}], "rates": {"°C": [100, 200, 300, 400], "log10_rate_constant_cm3_per_molecule_and_s": {"ωB97M-V": [-35.9, -31.4, -28.5, -26.4], "PW6B95-D3(BJ)": [-36.1, -31.6, -28.6, -26.5], "PBE0-D3(BJ)": [-34.1, -30.0, -27.3, -25.3], "r²SCAN-D4": [-31.0, -27.5, -25.2, -23.6], "range": [5.1, 4.1, 3.4, 2.9]}, "ωB97M-V_log10_chance_per_collision": [-26.5, -22.1, -19.2, -17.1], "ωB97M-V_limited_at_300_°C_by": "a saddle", "ωB97M-V_tunnelling_factor_at_the_highest_saddle": [3.1, 2.0, 1.6, 1.4]}, "doubts": ["Some of these results are doubtful; see the notes after them."], "notes_on_the_results": {"doubts": ["On the potential the singlet saddle's descent towards the reactants stops in a strained form, about 124 kJ/mol over them. The way between the two wasn't sought, so the barrier may be higher."]}, "run_times": ["search over shapes, conformers and spins, with the learned potential OrbMol-v2, 4 runs (6 to 23 atoms): 12 to 240 s each on 4 vCPUs (AMD EPYC, Intel Xeon).", "ωB97X-D3(BJ) relaxations and vibrations, and single points in four functionals, in PySCF, 2 runs (18 to 23 atoms): 931 to 2,770 s each on 8 vCPUs (AMD EPYC, Intel Xeon).", "ωB97X-D3(BJ) relaxations and vibrations, and single points in four functionals, in PySCF, 2 runs (6 to 11 atoms): 31 to 154 s each on 4 vCPUs (AMD EPYC).", "search for a reaction's path, with the learned potential OrbMol-v2, 2 runs (29 atoms): 1,802 to 2,406 s each on 16 vCPUs (AMD EPYC).", "ωB97X-D3(BJ) saddle search and vibrations, and single points in four functionals, in PySCF (29 atoms): 2,898 s on 16 vCPUs (Intel Xeon).", "ωB97X-D3(BJ) relaxation of a complex, its vibrations, and single points in four functionals, in PySCF (29 atoms): 2,406 s on 16 vCPUs (AMD EPYC)."]}